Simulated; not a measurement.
{"formula": "Fr2TiS3", "space_group": "Cmcm", "property": "Bader charges", "method": {"name": "r²SCAN+rVV10, with Bader's analysis of the density", "program": "our DFT code", "known_error": "In our tests on over 100 crystals, our DFT code's and VASP's mean charges of an element differed by 0.01 e in the median, and by about 0.3 e at most, in perchlorates, where our DFT code's match a calculation with all the electrons."}, "notes": ["A Bader charge is not an oxidation state: in a salt it's usually smaller, and in an alloy it also counts how the atoms share the space.", "Our own script averages the atoms' charges, and gives any maximum of the density on a bond between two like atoms of a non-metal or metalloid to those atoms.", "The values leave out spin–orbit coupling.", "The remaining notes are on the crystal's structure and ground state.", "Nearly all the compounds of Fr from which the hull is built are copies of like elements' compounds, so a missing competing phase is likelier than usual.", "The gap in r²SCAN+rVV10 is typically 20 to 30% too narrow, by our tests."], "structure": {"cell": {"a": 12.781, "b": 9.149, "c": 6.544}, "sites": [["Fr", "8g", 0.1561, 0.1589, 0.25], ["Ti", "4c", 0, 0.5773, 0.25], ["S", "4c", 0, 0.8212, 0.25], ["S", "8e", 0.3744, 0, 0]], "relaxed_in": "r²SCAN+rVV10", "starting_structure": "a guess, made by putting other elements into another crystal's structure, with its cell estimated from like compounds, by learned potentials and a fit to DFT's volumes"}, "values": {"mean_charges_e": {"Fr": 0.82, "Ti": 1.83, "S": -1.15}, "mean_basin_volumes_Å3": {"Fr": 41.4, "Ti": 9.6, "S": 33.0}}, "ground_state": {"method": "r²SCAN+rVV10", "program": "our DFT code", "energy_above_hull_meV_per_atom": 0, "magnetic_order": "none"}, "run_times": {"this_property": ["Our DFT code, r²SCAN+rVV10 single point with Bader charges (12 atoms, 96 k-points): 80 s on 4 vCPUs (Intel Xeon)."]}}